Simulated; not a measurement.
{"formula": "Y3Pd2Cu", "space_group": "P2_1/m", "property": "Bader charges", "method": {"name": "r²SCAN, with Bader's analysis of the density", "program": "our DFT code", "known_error": "In our tests on over 100 crystals, our DFT code's and VASP's mean charges of an element differed by 0.01 e in the median, and by about 0.3 e at most, in perchlorates, where our DFT code's match a calculation with all the electrons."}, "notes": ["Sites are numbered by element in the order of the structure's list, and are given only where an element's atoms differ by 0.05 e or more.", "A Bader charge is not an oxidation state: in a salt it's usually smaller, and in an alloy it also counts how the atoms share the space.", "Our own script averages the atoms' charges, and gives any maximum of the density on a bond between two like atoms of a non-metal or metalloid to those atoms.", "Electrons between the atoms, as in an electride, count as an atom's unless the density has a maximum there."], "structure": {"cell": {"a": 5.517, "b": 4.543, "c": 10.665, "beta": 97.1}, "sites": [["Y", "2e", 0.094, 0.25, 0.2894], ["Y", "2e", 0.2442, 0.25, 0.9552], ["Y", "2e", 0.3831, 0.25, 0.6223], ["Pd", "2e", 0.5674, 0.25, 0.1901], ["Pd", "2e", 0.8539, 0.25, 0.5289], ["Cu", "2e", 0.7148, 0.25, 0.8573]], "relaxed_in": "r²SCAN", "starting_structure": "a guess, made by putting other elements into another crystal's structure, and relaxing or resizing it with learned potentials"}, "values": {"mean_charges_e": {"Y": 1.6, "Pd": -1.76, "Cu": -1.28}, "charges_of_unlike_sites_e": {"Y1": 1.6, "Y2": 1.57, "Y3": 1.63, "Pd1": -1.82, "Pd2": -1.7}, "mean_basin_volumes_Å3": {"Y": 16.8, "Pd": 28.9, "Cu": 24.4}}, "ground_state": {"method": "r²SCAN", "program": "our DFT code", "energy_above_hull_meV_per_atom": 2, "magnetic_order": "none"}, "run_times": {"this_property": ["Our DFT code, r²SCAN single point with Bader charges (12 atoms, 360 k-points): 24 s on 16 vCPUs (AMD EPYC)."]}}